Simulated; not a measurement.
{"formula": "Cs2SnP4O13", "space_group": "P-1", "property": "orbital make-up of the electronic states", "method": {"name": "r²SCAN, with Löwdin's projections of the states", "program": "our DFT code", "known_error": "In our tests on 61 crystals, our DFT code and VASP agreed within 0.05 eV on a centre and 1 point on a share nine times in ten, but another choice of orbitals often changes a share by 10 to 60% of itself, and typically moves a centre by 0.1 eV, or by 0.3 for an early metal's d and 0.7 for a metal's p."}, "notes": ["Our DFT code projects the states on free atoms' orbitals, made orthogonal by Löwdin's method, and our own script averages over energy, so counts and shares are approximate.", "A shell's centre is the mean energy of the middle 80% of its filled states, over all its element's atoms, and its marks are the means around their 10% and 90% points. Its count includes its share of the bonds, so a formally empty shell has one too.", "What a shell has below the lowest energy that is counted, as in the 2s bands of N, O and F, is left out, so its count can be short.", "Energies are from the valence-band top, and states are counted down to −12 eV, or −17 for Cs 5p and Sn 5s. A shell may have gaps between its marks, so its centre is a mean and needn't be a level. Weight in a distant band can pull a mark far out, and the centre too.", "The shares of the highest filled and the lowest empty state are means over any states that are degenerate with them. Those within 0.3 eV can differ, since a flatter band nearby can outweigh that state.", "The rest of the states lies in shells that aren't named, such as most elements' outer s, or in no orbital, as between the atoms. At the lowest empty state it is so large that the named shells are a poor description. Most metals' empty p shells aren't projected on, so their neighbours' counts and shares take in part of that weight.", "The empty d shell of Cs isn't projected on, so the other atoms' shares take in part of that weight.", "These states are calculated without spin–orbit coupling, which would split Cs 5p and Sn 5p.", "The remaining notes are on the crystal's structure and ground state.", "The gap in r²SCAN is typically 20 to 30% too narrow, by our tests."], "values": {"filled_shells": {"Cs 5p": {"electrons_per_atom": 6.0, "centre_eV": -5.27, "lower_mark_eV": -5.7, "upper_mark_eV": -4.1}, "Sn 5s": {"electrons_per_atom": 0.6, "centre_eV": -8.26, "lower_mark_eV": -9.7, "upper_mark_eV": -3.5}, "Sn 5p": {"electrons_per_atom": 0.9, "centre_eV": -5.78, "lower_mark_eV": -7.6, "upper_mark_eV": -2.3}, "P 3p": {"electrons_per_atom": 1.1, "centre_eV": -5.41, "lower_mark_eV": -9.6, "upper_mark_eV": -1.6}, "O 2p": {"electrons_per_atom": 5.0, "centre_eV": -2.77, "lower_mark_eV": -7.2, "upper_mark_eV": -0.4}}, "shares_within_0.3_eV_of_the_valence_band_top_percent": {"O 2p": 96, "P 3p": 1, "the rest": 3}, "shares_within_0.3_eV_of_the_conduction_band_bottom_percent": {"Sn 5s": 42, "O 2p": 19, "P 3p": 3, "the rest": 36}, "shares_of_the_highest_filled_state_percent": {"O 2p": 96, "P 3p": 1, "the rest": 3}, "shares_of_the_lowest_empty_state_percent": {"Sn 5s": 36, "O 2p": 15, "P 3p": 2, "the rest": 46}}, "structure": {"cell": {"a": 5.187, "b": 8.093, "c": 15.958, "alpha": 85, "beta": 84.3, "gamma": 79.54}, "sites": [["Cs", "2i", 0.1849, 0.2401, 0.4903], ["Cs", "2i", 0.2326, 0.1945, 0.9732], ["Sn", "2i", 0.0499, 0.4383, 0.2411], ["P", "2i", 0.1648, 0.911, 0.6946], ["P", "2i", 0.1841, 0.8211, 0.2121], ["P", "2i", 0.3774, 0.7272, 0.8512], ["P", "2i", 0.474, 0.5977, 0.3388], ["O", "2i", 0.0162, 0.0967, 0.7137], ["O", "2i", 0.0447, 0.2012, 0.2957], ["O", "2i", 0.0607, 0.6761, 0.1876], ["O", "2i", 0.2296, 0.5846, 0.8358], ["O", "2i", 0.2265, 0.4637, 0.667], ["O", "2i", 0.2463, 0.9413, 0.1423], ["O", "2i", 0.2813, 0.8153, 0.9286], ["O", "2i", 0.3116, 0.9229, 0.6114], ["O", "2i", 0.3269, 0.3444, 0.1503], ["O", "2i", 0.3367, 0.4552, 0.3165], ["O", "2i", 0.3505, 0.86, 0.7689], ["O", "2i", 0.3693, 0.6708, 0.4194], ["O", "2i", 0.4363, 0.7412, 0.2601]], "relaxed_in": "r²SCAN", "starting_structure": "a guess, made by putting other elements into another crystal's structure, and relaxing or resizing it with learned potentials"}, "ground_state": {"method": "r²SCAN", "program": "our DFT code", "energy_above_hull_meV_per_atom": 0, "magnetic_order": "none"}, "notes_on_the_results": {"notes": ["The highest energy at which Cs 5p holds most of the states is −5.00 eV, with no empty range between that and the next filled states."]}, "run_times": {"this_property": ["Our DFT code, r²SCAN single point with density of states (40 atoms, 60 k-points, 308-point k-mesh for the density of states): 3.9 min on 16 vCPUs (Intel Xeon)."]}}